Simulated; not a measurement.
{"formula": "CrZr3S8", "space_group": "R-3m", "property": "orbital make-up of the electronic states", "method": {"name": "r²SCAN+rVV10, with Löwdin's projections of the states", "program": "our DFT code", "known_error": "In our tests on 61 crystals, our DFT code and VASP agreed within 0.05 eV on a centre and 1 point on a share nine times in ten, but another choice of orbitals often changes a share by 10 to 60% of itself, and typically moves a centre by 0.1 eV, or by 0.3 for an early metal's d and 0.7 for a metal's p."}, "notes": ["Our DFT code projects the states on free atoms' orbitals, made orthogonal by Löwdin's method, and our own script averages over energy, so counts and shares are approximate.", "A shell's centre is the mean energy of the middle 80% of its filled states, over all its element's atoms, and its marks are the means around their 10% and 90% points. Its count includes its share of the bonds, so a formally empty shell has one too.", "Energies are from the Fermi level, and states are counted down to −17 eV. A shell may have gaps between its marks, so its centre is a mean and needn't be a level. Weight in a distant band can pull a mark far out, and the centre too.", "Densities of states are of both spins, and are converged to about 5%, except beside narrow peaks and in dips. Those at the Fermi level are averaged over about 0.1 eV, so beside a steep edge they take in its tail.", "The rest of the states lies in shells that aren't named, such as most elements' outer s, or in no orbital, as between the atoms. Most metals' empty p shells aren't projected on, so their neighbours' counts and shares take in part of that weight.", "The remaining notes are on the crystal's structure and ground state.", "Without a U, r²SCAN+rVV10 can turn an insulating sulfide or selenide with moments into a metal, as r²SCAN did GaV₄S₈ in our tests, though most such metals had no gap in HSE06 either.", "r²SCAN+rVV10 can give a metal moments that are too large, or that the real one lacks, and can choose the wrong order."], "caution": "The crystal's structure or ground state is in some doubt; see the notes after the results.", "values": {"filled_shells": {"Cr 3d": {"electrons_per_atom": 4.7, "centre_eV": -1.9, "lower_mark_eV": -4.6, "upper_mark_eV": -0.3}, "Zr 4d": {"electrons_per_atom": 2.6, "centre_eV": null, "lower_mark_eV": null, "upper_mark_eV": -1.3}, "S 3p": {"electrons_per_atom": 4.5, "centre_eV": -2.22, "lower_mark_eV": -3.8, "upper_mark_eV": -0.6}}, "states_at_the_fermi_level_per_eV_per_atom": 0.54, "mean_states_per_eV_per_atom_in_ranges_from_the_fermi_level": {"−1.5 to 0 eV": 0.81, "−0.3 to 0 eV": 0.63, "0 to 0.3 eV": 0.28, "0 to 1.5 eV": 0.063}, "shares_at_the_fermi_level_percent": {"S 3p": 77, "Cr 3d": 18, "Zr 4d": 3, "the rest": 2}, "states_at_the_fermi_level_per_eV_per_atom_of_its_element": {"Cr 3d": 1.15, "Zr 4d": 0.07, "S 3p": 0.63}}, "structure": {"cell": {"a": 7.206, "c": 17.579}, "sites": [["Cr", "3a", 0, 0, 0], ["Zr", "9e", 0.5, 0, 0], ["S", "6c", 0, 0, 0.2494], ["S", "18h", 0.1591, 0.8409, 0.0802]], "relaxed_in": "r²SCAN+rVV10", "starting_structure": "a guess, made by putting other elements into a known structure and scaling its cell"}, "ground_state": {"method": "r²SCAN+rVV10", "program": "our DFT code", "energy_above_hull_meV_per_atom": 114, "magnetic_order": "antiferromagnetic", "kind_of_order_is_decided_in_this_method": false}, "notes_on_the_results": {"notes": ["Part of Zr 4d lies far down, among the s bands, which pull its lower mark down to −10.2 eV, and can pull its centre too, which comes out at −3.31 eV, so neither is given as a value.", "Within 1.5 eV of the Fermi level the density of states, per eV and atom and averaged over about 0.1 eV, is highest (1.02) at −1.00 eV. Unaveraged, it is under 0.002, as in a gap or a very light band, from about +0.28 to +1.33 eV.", "The remaining notes are on the crystal's structure and ground state.", "The crystal's relaxation moved far from the starting structure.", "The crystal's relaxation began in space group C2/m with 12 atoms in the primitive cell, and ended within 0.03 Å of the higher symmetry of space group R-3m.", "The magnetic order is undecided, since the lowest states are too close to rank with confidence.", "The ground state's Fermi level lies about 0.3 eV below a gap of about 1.1 eV, with 2 holes between them for every 24 atoms."]}, "run_times": {"this_property": ["Our DFT code, r²SCAN+rVV10 single point with density of states (24 atoms, 6×6×6 k-mesh, 11×11×11 k-mesh for the density of states, spin-polarised): 3.0 min on 16 vCPUs (AMD EPYC)."]}}